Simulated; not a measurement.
{"material": "Cmcm Pd₃S(001) on I222 Ag₂BaSnS₄(100)", "family": "metals on semiconductors and insulators", "design": {"substrate": "Ag2BaSnS4", "film": "Pd3S", "fit": 1}, "method": "One abrupt interface between two stoichiometric slabs in vacuum, at 0 K, with the film strained to the substrate. Indices are on the axes of each space group's standard setting. Each crystal was relaxed beforehand in r²SCAN+rVV10 in VASP. The learned potential PET-MAD ranked its faces and endings, and with D3 chose the arrangement, and but for magnetic metals and some other magnets set the film's thinning and inner displacements and each slab's far face, which DFT holds as they are. r²SCAN+rVV10 in our DFT code (PAW, 480 eV, dipole correction) relaxed up to 6 Å on each side of the interface, and the same atoms of each slab alone, for up to three pairs of endings. The values are those of the pair with the highest work of separation less the cost of its two cuts, which is the potential's less what the bare slabs gain in DFT. That pair's bare film is then compared, by its shape, with a table, made once beforehand, of the substrates that this library's calculations relaxed for the same cut of its face. Here the most like of them lies clearly above the lowest in a cell that tiles this one, of those with no more paired anions. So the film is also started from that lowest slab, strained to fit, and relaxed and run in the same way as the search's. It ends 0.23 J/m² lower, so the work of separation, the film's bare levels and the dipole are that film's. Band edges are those of the unstrained bulk crystals in HSE06, plus any spin–orbit shift, lined up by the atoms' potentials in each slab's middle, and followed to the interface along any field there. The spin–orbit shifts of Ag₂BaSnS₄ are from r²SCAN in VASP.", "check_against_measurements": {"summary": "The barriers were compared with published measurements on 249 pairs, whatever face was measured and with a pair's two barriers related by its measured gap, and were 0.45 eV off for electrons and 0.53 for holes (root mean square), with the largest misses on wide gaps. Their differences between two substrates under one metal beat predicting none, though for electrons only narrowly without the gaps of over 5 eV, but those between two metals on one substrate didn't: they were 0.44 eV off against 0.38, though 70% of those measured at 0.2 eV or more had the right sign. The works were compared with those of 62 pairs, mostly from liquid drops on ceramics or glass and then raised by 28% (the median by which the solid metals' calculated surface energies exceed their liquids' measured surface tensions), and were 0.76 J/m² too high on average, most of all on nitrides, SiC and diamond, and their differences were worse than predicting none (1.04 against 0.54 J/m²). The dipole is unchecked. Where two metals' barriers were calculated to differ by 0.65 eV or more, the measured difference was typically a third of that, so a ranking of metals is the calculation's, and may not hold in real contacts. The 25 electron barriers that were calculated at 0.6 eV or less, with 1.5 eV or more for holes, were 0.5 eV too low on average. About a fifth of the library was added after this comparison: most of its magnets, ordered alloys and semimetals, every crystal of over 24 atoms, and those with Pr, Nd or a noble gas. Eleven electron barriers with those metals, seven of them Cr's, were then 0.77 eV off, or 0.43 without Cr on BN, which was 2.2 eV too low. Three more were stopped unfinished.", "properties": {"electron barrier": {"bar": "missed, with an error in a change of substrate of 0.63 eV, against a bar of 0.40 and 1.31 for predicting no change", "least_change_taken_as_resolved": "0.65 eV"}, "hole barrier": {"bar": "missed, with an error in a change of substrate of 0.80 eV, against a bar of 0.40 and 1.71 for predicting no change", "least_change_taken_as_resolved": "0.8 eV"}}, "failed": {"a barrier's change between two metals on one substrate": "an error of 0.44 eV, against a bar of 0.40 and 0.38 for predicting no change", "work of separation": "an error in a change of 1.04 J/m², against a bar of 0.45 and 0.54 for predicting no change"}}, "known_limit": "Against measurements of liquid metals on crystals with a gap, this method's works of separation did worse than predicting no change. They are those of ideal, clean faces, and can be many times the measured ones, above all on diamond, SiC and nitrides.", "warnings": ["Nothing tests how far the two crystals would react in time, or whether this interface could be grown. Other faces, endings or oxygen contents can give very different values."], "caution": "Some of these results are doubtful; see the notes after them.", "substrate": {"formula": "Ag2BaSnS4", "space_group": "I222", "lattice_lengths_A": [6.845, 7.15, 8.089], "face": "(100)", "cells_in_the_ending": 1, "outer_planes_before_relaxing": "S₂, Ag₂BaSn at 1.4 Å, S₂ at 2.8 Å", "on_the_relaxed_bare_face": "each element's outermost atom lies at a depth of 0.0 Å for S, 1.2 Å for Sn, 1.5 Å for Ag and 1.5 Å for Ba", "hse06_gap_eV": 1.32, "r2scan_rvv10_gap_without_spin_orbit_coupling_eV": 0.72, "spin_orbit_coupling_included": true, "bare_ionisation_energy_eV": 5.26, "bare_electron_affinity_eV": 3.94}, "film": {"formula": "Pd3S", "space_group": "Cmcm", "lattice_lengths_A": [7.367, 5.358, 6.299], "face": "(001)", "cells_in_the_ending": 1, "outer_planes_before_relaxing": "Pd, Pd₂S at 1.6 Å", "on_the_relaxed_bare_face": "each element's outermost atom lies at a depth of 0.0 Å for S and 0.2 Å for Pd", "note": "The lattice lengths are the unstrained crystal's, and the bare levels the strained film's.", "bare_work_function_eV": 5.15}, "fit": "6 cells of Pd₃S(001) on 2 of Ag₂BaSnS₄(100), with [100] along [010], in 115.7 Å² and 208 atoms; the film is strained by +0.7% and −2.9% in the plane and +2.0% along its normal", "values": {"electron_barrier_eV": 1.16, "hole_barrier_eV": 0.16, "work_of_separation_J_per_m2": 1.04, "shortest_distance_across_A": 2.29, "interface_dipole_eV": 0.05}, "standard_errors": {"electron_barrier_eV": 0.2, "hole_barrier_eV": 0.2, "interface_dipole_eV": 0.2}, "definitions": {"electron_barrier_eV": "The substrate's conduction edge less the Fermi level.", "hole_barrier_eV": "The Fermi level less the substrate's valence edge.", "work_of_separation_J_per_m2": "The energy to part the interface into two relaxed slabs, with the film still strained.", "shortest_distance_across_A": "The shortest distance between an atom of the substrate and one of the film.", "interface_dipole_eV": "How far joining raises the film's levels against the substrate's, from where a common vacuum level puts them.", "standard_errors": "Rough allowances for tied endings, a field in a slab, charge in r²SCAN's bands or a semimetal's gap on the k-mesh. They aren't statistical, and leave out the method's own error."}, "search": ["the learned potential PET-MAD, with D3's dispersion, relaxed 32 placings of 2 pairs of endings, and has a work of separation of 1.29 J/m² for this one, against its own bare slabs", "Ag₂BaSnS₄ ends, before relaxing and in one cell of its face, in S₂, Ag₂BaSn at 1.4 Å, S₂ at 2.8 Å", "Pd₃S ends, before relaxing and in one cell of its face, in Pd, Pd₂S at 1.6 Å"], "other_endings": ["with Pd₃S ending in Pd₂S, Pd at 1.6 Å, the search's own cells rank 0.64 J/m² behind in the same DFT, and that pair was taken no further"], "bonding": "shortest distance across 2.29 Å (Pd–S, the film's atom first); contacts within 1.17 times their covalent radii and 0.7 Å of both atoms' shortest: Pd–S 6.9 per nm² at 2.29–2.55 Å, Pd–Sn 1.7 per nm² at 2.57–2.64 Å, Pd–Ag 5.2 per nm² at 2.71–3.18 Å, Pd–Ba 0.9 per nm² at 3.98 Å", "structure": {"cell_A": [[7.15, 0.0, 0.0], [0.0, 16.179, 0.0], [0.0, 0.0, 50.4]], "symbols": "S S Ag Ag Ba Sn S S S S Ag Ag Ba Sn S S S S Ag Ag Ba Sn S S S S Ag Ag Ba Sn S S S S Ag Ag Ba Sn S S S S Ag Ag Ba Sn S S S S Ag Ag Ba Sn S S S S Ag Ag Ba Sn S S S S Ag Ag Ba Sn S S S S Ag Ag Ba Sn S S S S Ag Ag Ba Sn S S S S Ag Ag Ba Sn S S S S Ag Ag Ba Sn S S S S Ag Ag Ba Sn S S Pd Pd S Pd Pd Pd S Pd Pd Pd S Pd Pd Pd S Pd Pd Pd S Pd Pd Pd S Pd Pd Pd S Pd Pd Pd S Pd Pd Pd S Pd Pd Pd S Pd Pd Pd S Pd Pd Pd S Pd Pd Pd S Pd Pd Pd S Pd Pd Pd S Pd Pd Pd S Pd Pd Pd S Pd Pd Pd S Pd Pd Pd S Pd Pd Pd S Pd Pd Pd S Pd Pd Pd S Pd Pd Pd S Pd Pd Pd S Pd", "substrate_atoms": 112, "positions_from_the_learned_potential_A": [[4.95, 1.54, 7.37], [2.2, 6.56, 7.37], [6.95, 1.44, 8.87], [0.21, 6.65, 8.87], [3.57, 4.05, 8.93], [3.57, 0.0, 8.56], [2.07, 1.33, 9.99], [5.08, 6.77, 9.99], [1.45, 5.42, 10.89], [5.69, 2.67, 10.88], [3.63, 6.45, 12.13], [3.51, 1.65, 12.13], [7.15, 0.0, 12.28], [7.15, 4.04, 12.18], [5.76, 5.42, 13.59], [1.39, 2.67, 13.59], [4.97, 1.38, 14.23], [2.18, 6.71, 14.23], [0.0, 2.52, 15.62], [0.0, 5.57, 15.62], [3.58, 4.04, 15.62], [3.58, 0.0, 15.62], [2.18, 1.38, 17.01], [4.97, 6.71, 17.01], [1.39, 5.42, 17.65], [5.76, 2.67, 17.65], [3.58, 6.57, 19.04], [3.58, 1.52, 19.04], [0.0, 0.0, 19.04], [0.0, 4.04, 19.04], [5.76, 5.42, 20.43], [1.39, 2.67, 20.43], [4.97, 1.38, 21.07], [2.18, 6.71, 21.07], [0.0, 2.52, 22.46], [0.0, 5.57, 22.46], [3.58, 4.04, 22.46], [3.58, 0.0, 22.46], [2.18, 1.38, 23.85], [4.97, 6.71, 23.85], [1.39, 5.42, 24.5], [5.76, 2.67, 24.5], [3.52, 6.26, 25.99], [3.58, 1.79, 26.05], [0.03, 0.12, 25.89], [7.12, 4.06, 25.94], [5.64, 5.39, 27.24], [1.39, 2.67, 27.27], [4.96, 1.27, 28.28], [2.24, 7.05, 28.13], [6.13, 1.8, 30.55], [0.33, 6.47, 29.43], [3.21, 3.97, 29.42], [3.61, 15.87, 29.58], [1.53, 0.86, 30.52], [5.76, 5.38, 30.59], [4.95, 9.63, 7.37], [2.2, 14.65, 7.37], [6.95, 9.53, 8.87], [0.21, 14.74, 8.87], [3.57, 12.14, 8.93], [3.57, 8.09, 8.56], [2.07, 9.42, 9.99], [5.08, 14.86, 9.99], [1.45, 13.51, 10.89], [5.69, 10.76, 10.88], [3.63, 14.54, 12.13], [3.51, 9.74, 12.13], [7.15, 8.09, 12.28], [7.15, 12.13, 12.18], [5.76, 13.51, 13.59], [1.39, 10.76, 13.59], [4.97, 9.47, 14.23], [2.18, 14.8, 14.23], [0.0, 10.61, 15.62], [0.0, 13.66, 15.62], [3.58, 12.13, 15.62], [3.58, 8.09, 15.62], [2.18, 9.47, 17.01], [4.97, 14.8, 17.01], [1.39, 13.51, 17.65], [5.76, 10.76, 17.65], [3.58, 14.66, 19.04], [3.58, 9.61, 19.04], [0.0, 8.09, 19.04], [0.0, 12.13, 19.04], [5.76, 13.51, 20.43], [1.39, 10.76, 20.43], [4.97, 9.47, 21.07], [2.18, 14.8, 21.07], [0.0, 10.61, 22.46], [0.0, 13.66, 22.46], [3.58, 12.13, 22.46], [3.58, 8.09, 22.46], [2.18, 9.47, 23.85], [4.97, 14.8, 23.85], [1.39, 13.51, 24.5], [5.76, 10.76, 24.5], [3.53, 14.85, 25.84], [3.6, 9.33, 25.95], [7.11, 7.99, 25.85], [0.03, 12.12, 25.84], [5.92, 13.71, 27.1], [1.3, 10.56, 27.09], [5.03, 9.22, 28.08], [2.18, 14.77, 27.9], [7.11, 9.93, 29.24], [7.15, 14.25, 29.31], [3.69, 12.05, 28.23], [3.53, 8.34, 29.89], [2.23, 10.57, 30.42], [4.87, 13.85, 30.53], [2.65, 15.48, 42.83], [5.41, 15.48, 42.83], [4.03, 13.63, 43.03], [0.45, 14.72, 41.34], [5.4, 13.92, 39.73], [2.65, 13.92, 39.73], [4.03, 15.78, 39.72], [0.45, 14.74, 38.12], [2.62, 15.52, 36.44], [5.38, 15.55, 36.6], [4.05, 13.68, 36.51], [0.22, 14.65, 34.8], [5.42, 13.96, 32.92], [2.67, 14.01, 33.55], [4.07, 15.8, 33.42], [0.89, 15.11, 31.73], [2.65, 10.09, 42.83], [5.41, 10.09, 42.83], [4.03, 8.24, 43.03], [0.45, 9.32, 41.34], [5.4, 8.52, 39.73], [2.65, 8.53, 39.73], [4.03, 10.39, 39.72], [0.45, 9.35, 38.12], [2.66, 10.19, 36.44], [5.41, 10.17, 36.56], [4.03, 8.33, 36.54], [0.41, 9.35, 34.88], [5.47, 8.62, 33.15], [2.73, 8.52, 33.42], [4.08, 10.43, 33.29], [0.79, 9.37, 31.76], [6.22, 12.78, 42.83], [1.83, 12.79, 42.83], [0.45, 10.94, 43.03], [4.03, 12.02, 41.34], [1.83, 11.22, 39.73], [6.22, 11.22, 39.73], [0.45, 13.09, 39.72], [4.02, 12.04, 38.12], [6.26, 12.86, 36.61], [1.85, 12.86, 36.35], [0.46, 11.0, 36.49], [4.22, 12.08, 34.87], [1.85, 11.33, 33.59], [6.28, 11.29, 33.06], [0.51, 13.19, 33.02], [3.86, 11.98, 31.64], [2.65, 4.7, 42.83], [5.41, 4.7, 42.83], [4.03, 2.85, 43.03], [0.45, 3.93, 41.34], [5.4, 3.13, 39.73], [2.65, 3.13, 39.73], [4.03, 5.0, 39.72], [0.45, 3.96, 38.12], [2.64, 4.77, 36.56], [5.4, 4.78, 36.53], [4.03, 2.94, 36.56], [0.42, 3.95, 34.94], [5.28, 3.09, 33.27], [2.54, 3.22, 33.24], [3.97, 5.0, 33.36], [0.12, 4.1, 31.75], [6.22, 7.39, 42.83], [1.83, 7.39, 42.83], [0.45, 5.55, 43.03], [4.03, 6.63, 41.34], [1.83, 5.83, 39.73], [6.22, 5.83, 39.73], [0.45, 7.7, 39.72], [4.02, 6.65, 38.12], [6.21, 7.48, 36.49], [1.82, 7.5, 36.56], [0.46, 5.63, 36.53], [3.96, 6.67, 34.97], [1.79, 5.88, 33.22], [6.19, 5.92, 33.58], [0.44, 7.71, 33.27], [4.13, 6.64, 31.76], [6.22, 2.0, 42.83], [1.83, 2.0, 42.83], [0.45, 0.15, 43.03], [4.03, 1.23, 41.34], [1.83, 0.44, 39.73], [6.22, 0.44, 39.73], [0.45, 2.3, 39.72], [4.02, 1.26, 38.12], [6.25, 2.07, 36.61], [1.84, 2.06, 36.47], [0.44, 0.17, 36.44], [4.14, 1.29, 34.97], [1.75, 0.57, 33.86], [6.17, 0.5, 33.1], [0.39, 2.37, 33.29], [3.58, 1.18, 31.77]], "relaxed_positions_A": [[4.95, 1.54, 7.37], [2.2, 6.56, 7.37], [6.95, 1.44, 8.87], [0.21, 6.65, 8.87], [3.57, 4.05, 8.93], [3.57, 0.0, 8.56], [2.07, 1.33, 9.99], [5.08, 6.77, 9.99], [1.45, 5.42, 10.89], [5.69, 2.67, 10.88], [3.63, 6.45, 12.13], [3.51, 1.65, 12.13], [7.15, 0.0, 12.28], [7.15, 4.04, 12.18], [5.76, 5.42, 13.59], [1.39, 2.67, 13.59], [4.97, 1.38, 14.23], [2.18, 6.71, 14.23], [0.0, 2.52, 15.62], [0.0, 5.57, 15.62], [3.58, 4.04, 15.62], [3.58, 0.0, 15.62], [2.18, 1.38, 17.01], [4.97, 6.71, 17.01], [1.39, 5.42, 17.65], [5.76, 2.67, 17.65], [3.58, 6.57, 19.04], [3.58, 1.52, 19.04], [0.0, 0.0, 19.04], [0.0, 4.04, 19.04], [5.76, 5.42, 20.43], [1.39, 2.67, 20.43], [4.97, 1.38, 21.07], [2.18, 6.71, 21.07], [0.0, 2.52, 22.46], [0.0, 5.57, 22.46], [3.58, 4.04, 22.46], [3.58, 0.0, 22.46], [2.18, 1.38, 23.85], [4.97, 6.71, 23.85], [1.39, 5.42, 24.5], [5.76, 2.67, 24.5], [3.52, 6.34, 25.97], [3.58, 1.75, 26.03], [0.02, 0.1, 25.85], [7.13, 4.05, 25.93], [5.64, 5.41, 27.23], [1.38, 2.65, 27.26], [4.98, 1.26, 28.24], [2.22, 7.04, 28.11], [6.18, 1.81, 30.51], [0.26, 6.38, 29.3], [3.26, 3.97, 29.35], [3.62, 15.87, 29.56], [1.58, 0.86, 30.54], [5.77, 5.31, 30.6], [4.95, 9.63, 7.37], [2.2, 14.65, 7.37], [6.95, 9.53, 8.87], [0.21, 14.74, 8.87], [3.57, 12.14, 8.93], [3.57, 8.09, 8.56], [2.07, 9.42, 9.99], [5.08, 14.86, 9.99], [1.45, 13.51, 10.89], [5.69, 10.76, 10.88], [3.63, 14.54, 12.13], [3.51, 9.74, 12.13], [7.15, 8.09, 12.28], [7.15, 12.13, 12.18], [5.76, 13.51, 13.59], [1.39, 10.76, 13.59], [4.97, 9.47, 14.23], [2.18, 14.8, 14.23], [0.0, 10.61, 15.62], [0.0, 13.66, 15.62], [3.58, 12.13, 15.62], [3.58, 8.09, 15.62], [2.18, 9.47, 17.01], [4.97, 14.8, 17.01], [1.39, 13.51, 17.65], [5.76, 10.76, 17.65], [3.58, 14.66, 19.04], [3.58, 9.61, 19.04], [0.0, 8.09, 19.04], [0.0, 12.13, 19.04], [5.76, 13.51, 20.43], [1.39, 10.76, 20.43], [4.97, 9.47, 21.07], [2.18, 14.8, 21.07], [0.0, 10.61, 22.46], [0.0, 13.66, 22.46], [3.58, 12.13, 22.46], [3.58, 8.09, 22.46], [2.18, 9.47, 23.85], [4.97, 14.8, 23.85], [1.39, 13.51, 24.5], [5.76, 10.76, 24.5], [3.51, 14.83, 25.85], [3.65, 9.32, 25.93], [7.13, 8.0, 25.8], [0.03, 12.12, 25.83], [5.91, 13.7, 27.08], [1.35, 10.56, 27.05], [5.05, 9.19, 28.09], [2.17, 14.75, 27.92], [7.21, 9.82, 29.15], [7.11, 14.25, 29.27], [3.72, 12.03, 28.27], [3.52, 8.31, 29.88], [2.22, 10.51, 30.42], [4.87, 13.86, 30.53], [2.64, 15.48, 42.84], [5.4, 15.48, 42.84], [4.02, 13.63, 43.04], [0.45, 14.71, 41.35], [5.4, 13.92, 39.74], [2.64, 13.92, 39.74], [4.02, 15.78, 39.72], [0.44, 14.74, 38.13], [2.59, 15.57, 36.43], [5.38, 15.58, 36.56], [4.03, 13.71, 36.54], [0.26, 14.72, 34.83], [5.43, 13.97, 32.99], [2.66, 13.98, 33.49], [4.04, 15.81, 33.46], [0.83, 15.09, 31.69], [2.64, 10.09, 42.84], [5.4, 10.09, 42.84], [4.02, 8.24, 43.04], [0.45, 9.32, 41.35], [5.4, 8.52, 39.74], [2.64, 8.52, 39.74], [4.02, 10.39, 39.72], [0.44, 9.35, 38.13], [2.64, 10.22, 36.46], [5.41, 10.2, 36.55], [4.01, 8.35, 36.56], [0.42, 9.36, 34.92], [5.46, 8.59, 33.26], [2.71, 8.52, 33.31], [4.07, 10.42, 33.32], [0.69, 9.42, 31.77], [6.22, 12.78, 42.84], [1.83, 12.78, 42.84], [0.45, 10.94, 43.04], [4.02, 12.02, 41.35], [1.83, 11.22, 39.74], [6.22, 11.22, 39.74], [0.45, 13.09, 39.72], [4.02, 12.04, 38.13], [6.23, 12.89, 36.58], [1.83, 12.9, 36.37], [0.44, 11.02, 36.53], [4.14, 12.09, 34.91], [1.85, 11.29, 33.55], [6.25, 11.31, 33.19], [0.49, 13.2, 33.06], [3.88, 11.98, 31.67], [2.64, 4.69, 42.84], [5.4, 4.7, 42.84], [4.02, 2.85, 43.04], [0.45, 3.93, 41.35], [5.4, 3.13, 39.74], [2.64, 3.13, 39.74], [4.02, 5.0, 39.72], [0.44, 3.95, 38.13], [2.63, 4.8, 36.57], [5.41, 4.82, 36.51], [4.03, 2.96, 36.58], [0.43, 3.99, 34.95], [5.28, 3.12, 33.26], [2.53, 3.21, 33.19], [3.96, 5.02, 33.38], [0.18, 4.08, 31.74], [6.22, 7.39, 42.84], [1.83, 7.39, 42.84], [0.45, 5.54, 43.04], [4.02, 6.62, 41.35], [1.83, 5.83, 39.74], [6.22, 5.83, 39.74], [0.45, 7.69, 39.72], [4.02, 6.65, 38.13], [6.2, 7.5, 36.51], [1.83, 7.52, 36.55], [0.45, 5.64, 36.56], [3.98, 6.7, 34.96], [1.81, 5.87, 33.25], [6.19, 5.89, 33.52], [0.47, 7.73, 33.31], [4.12, 6.62, 31.73], [6.22, 2.0, 42.84], [1.83, 2.0, 42.84], [0.45, 0.15, 43.04], [4.02, 1.23, 41.35], [1.83, 0.43, 39.74], [6.22, 0.43, 39.74], [0.45, 2.3, 39.72], [4.02, 1.26, 38.13], [6.22, 2.11, 36.57], [1.84, 2.09, 36.5], [0.41, 0.19, 36.49], [4.09, 1.32, 34.98], [1.79, 0.52, 33.68], [6.15, 0.52, 33.12], [0.38, 2.38, 33.34], [3.66, 1.17, 31.74]], "largest_force_eV_per_A": 0.041}, "notes_on_the_results": {"warnings": ["The Fermi level has reached r²SCAN's own valence band, whose carriers hold it back, so the barriers are less sure. The edges are read just behind the relaxed atoms.", "The joined cell has rearranged, moving an atom of Ag in Ag₂BaSnS₄ by 1.7 Å, and another search could end elsewhere.", "The crystals have begun to react or mix, and the values include that. These atoms have lost at least half of their shortest bonds to their own crystal, and are bonded to the other: 1 S of Ag₂BaSnS₄ (from Sn to Pd).", "Alone, the slab of Pd₃S has rearranged, moving an atom of Pd by 2.0 Å. Its bare levels are that slab's, and the work is measured against it.", "The joined cell is the search's own, and wasn't started again from the lower bare film, so it may not be the lowest. A lower one would have a higher work, and could have another line-up and dipole.", "The comparison with measurements had each search's own bare slabs and joined cell, so it doesn't test a work that is found this way."]}, "run_times": ["structure search with the learned potential PET-MAD and D3 (208 atoms): 440 s on 16 vCPUs (AMD EPYC).", "r²SCAN+rVV10 potentials and edges of a bulk crystal in our DFT code (8 atoms): 7 s on 16 vCPUs (AMD EPYC).", "HSE06 band edges of a bulk crystal in our DFT code (8 atoms): 9 s on 16 vCPUs (AMD EPYC).", "r²SCAN+rVV10 relaxation of a slab in our DFT code, 5 runs (96 to 208 atoms): 117 to 1,154 s each on 16 vCPUs (AMD EPYC).", "r²SCAN+rVV10 single point of a slab in our DFT code, 2 runs (208 atoms): 447 to 648 s each on 60 vCPUs (AMD EPYC, Intel Xeon).", "r²SCAN+rVV10 single point of a slab in our DFT code, 3 runs (96 to 112 atoms): 64 to 184 s each on 16 vCPUs (AMD EPYC).", "r²SCAN+rVV10 relaxation of the film that starts from the table's slab in our DFT code (96 atoms): 177 s on 16 vCPUs (Intel Xeon).", "r²SCAN+rVV10 single point of the film that starts from the table's slab in our DFT code (96 atoms): 203 s on 16 vCPUs (Intel Xeon).", "HSE06 band edges of Ag₂BaSnS₄, at listed points and over the zone, in our DFT code (8 atoms): 16 s on 16 vCPUs (AMD EPYC)."]}